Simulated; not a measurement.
{"property": "ideal tensile strength", "host": "AlP", "host_structure": "zinc-blende", "load": "tension along [1 1 0]", "series": ["Ideal strengths of zinc-blende AlP", "The ideal strength of zinc-blende crystals in tension along [1 1 0]"], "definition": "The crystal is stretched along [1 1 0], which is z, with its atoms and the other five stresses relaxed. The x axis is along [0 0 1]. The ideal strength is the first peak of the true stress against the engineering strain, along a path that keeps the cell's periodicity and the symmetry that the load leaves. It is an upper bound for a crystal with no defects, and real ones usually fail far below it.", "method": "r²SCAN, PBEsol and RPBE each relaxed the crystal and followed its own path, in VASP 6.6.1 (a patched build), in a cell of 2 atoms with 5,832 k-points and Gaussian smearing of 0.1 eV. All values are from plane waves to 600 eV and the PAW datasets Al and P_h. Stresses were corrected for the basis's Pulay stress. An optimiser of ours relaxed whatever the load's symmetry leaves free, until what was left should change the stress by about 1% or 0.02 GPa, though a point, even the peak, can be some 6% high where the crystal is about to give way. The highest point was then nudged, within that symmetry, and relaxed again more tightly. A fall of under 2% or 0.03 GPa isn't counted as a peak. The peak is the highest calculated point, so its strain can be off by half a step, and its stress can be about 2% low. HSE06 is a single point at r²SCAN's peak, on 125 k-points. Its stress is the slope of its energy along that path, with r²SCAN's change to the finer mesh added, so it only estimates its own peak. The runs had no spin, and at the highest stress a start from parallel moments found no lower state. r²SCAN's path was tested near its highest stress, and further back if it was unstable there. The test took the phonons by finite displacements (Phonopy), at the 16 wavevectors of a supercell of 32 atoms with 64 k-points, and long waves in every direction from the elastic constants under that stress. It misses instabilities at other wavevectors, and any that has healed by that strain. Wavevectors are in the conventional cell's reciprocal vectors. Gaps are those on the k-mesh. There is no spin–orbit coupling, zero-point motion or temperature.", "known_errors": "On the cases calculated so far, the main method missed its check against published measurements, most of them taken from abstracts or at second hand: the limit in tension should be at least the strength of the best whiskers, nanowires and sheets, and was 2.4 times that at the median of 31 axes. But it was over 10% below in 5, mostly fcc metals along [1 1 0], whose measurements are themselves doubtful. Over all, the order was right in 84% of the pairs whose measurements differ by over 30%. In a sample of cases, a finer k-mesh with less smearing moved most peaks by under 1%, but several metals' by up to 7%. Where a curve pauses, the mesh can also decide whether that pause counts as the first peak, and so change the value severalfold. Single points in a second code, our DFT code, on the same structures gave most peak stresses within 2%, and all over 1 GPa within 6%. Where PBEsol's peak was estimated in the same way as HSE06's, as a test, it missed that functional's own by 1% at the median, but by over 10% in a few cases.", "peak_stress_GPa": {"r2SCAN": 19.0, "PBEsol": 14.8, "RPBE": 16.5, "HSE06": 19.0}, "agreement": "The methods span 4.2 GPa, or 24% of their mean size.", "strain_at_the_peak_percent": {"r2SCAN": 27.5, "PBEsol": 20.0, "RPBE": 25.0}, "how_the_path_ends": {"r2SCAN, PBEsol and RPBE": "The stress passes through a smooth peak."}, "earlier_instability": "In r²SCAN no tested phonon or long wave is clearly unstable at a strain of 22.5%, where the stress is 96% of its highest.", "peak_stress_over_modulus_under_this_load_r2SCAN": 0.138, "unstrained_crystal": {"space_group": "F-43m (216)", "conventional_cell_to_which_the_indices_refer": {"r2SCAN": {"a_ang": 5.474}, "PBEsol": {"a_ang": 5.472}, "RPBE": {"a_ang": 5.54}}, "modulus_under_this_load_from_the_elastic_constants_r2SCAN_GPa": 137, "the_same_from_a_parabola_through_the_path's_first_three_points_r2SCAN_GPa": 136, "structure_r2SCAN": {"cell_ang": [[2.737, -1.935, 1.935], [2.737, 1.935, 1.935], [0.0, 0.0, 3.871]], "atoms_ang": ["Al 0.000 0.000 0.000", "P 1.369 0.000 1.935"]}}, "path_r2SCAN": {"columns": ["strain_percent", "stress_GPa", "energy_meV_per_atom", "volume_change_percent", "strain_along_x_percent", "strain_along_y_percent", "the_Al–P_bond_that_stretches_most_ang", "gap_eV"], "rows": ["0.0 | 0.0 | 0.0 | 0.0 | 0.0 | 0.0 | 2.37 | 1.92", "1.0 | 1.34 | 0.9 | 0.5 | -0.5 | 0.0 | 2.378 | 1.86", "2.5 | 3.27 | 5.3 | 1.2 | -1.2 | 0.0 | 2.39 | 1.75", "5.0 | 6.21 | 20.3 | 2.3 | -2.5 | 0.0 | 2.411 | 1.52", "7.5 | 8.83 | 43.7 | 3.3 | -3.9 | 0.0 | 2.433 | 1.28", "10.0 | 11.1 | 74.3 | 4.2 | -5.3 | 0.0 | 2.457 | 1.04", "12.5 | 13.1 | 110.9 | 4.9 | -6.8 | 0.1 | 2.482 | 0.82", "15.0 | 14.8 | 152.4 | 5.5 | -8.4 | 0.2 | 2.508 | 0.62", "17.5 | 16.2 | 197.7 | 6.0 | -10.0 | 0.2 | 2.535 | 0.43", "20.0 | 17.4 | 245.7 | 6.3 | -11.7 | 0.3 | 2.562 | 0.26", "22.5 | 18.2 | 295.6 | 6.4 | -13.4 | 0.3 | 2.59 | 0.0", "25.0 | 18.8 | 346.2 | 6.2 | -15.3 | 0.3 | 2.617 | 0.0", "27.5 | 19.0 | 396.5 | 5.0 | -17.7 | 0.1 | 2.638 | 0.0", "30.0 | 18.8 | 445.3 | 2.9 | -20.6 | -0.3 | 2.654 | 0.0"]}, "tests_of_stability_r2SCAN": {"columns": ["strain_percent", "lowest_phonon", "stiffness_of_the_softest_long_wave_GPa"], "rows": ["22.5 | 3.30 THz at q = (0, 0.5, -0.5) | 7.4"]}, "path_PBEsol_strain_percent_and_stress_GPa": "0.0 0.0; 1.0 1.21; 2.5 2.92; 5.0 5.55; 7.5 7.89; 10.0 9.94; 12.5 11.7; 15.0 13.2; 17.5 14.3; 20.0 14.8; 22.5 14.6", "path_RPBE_strain_percent_and_stress_GPa": "0.0 -0.01; 1.0 1.21; 2.5 2.94; 5.0 5.58; 7.5 7.95; 10.0 10.0; 12.5 11.8; 15.0 13.3; 17.5 14.5; 20.0 15.5; 22.5 16.2; 25.0 16.5; 27.5 16.5", "at_the_highest_stress_r2SCAN": {"space_group": "Imm2 (44)", "stresses_xx_yy_zz_yz_xz_xy_GPa_tension_positive": [0.01, -0.01, 19.0, 0.0, 0.0, 0.0], "bonds_in_the_cell_with_their_lengths_unstrained_and_here_ang": ["2 Al–P: 2.37 to 2.64", "2 Al–P: 2.37 to 2.34"], "structure": {"cell_ang": [[2.253, -1.938, 2.468], [2.253, 1.938, 2.468], [0.0, 0.0, 4.935]], "atoms_ang": ["Al 0.097 0.000 0.000", "P 1.029 0.000 2.468"]}}, "gaps_there_on_HSE06's_mesh_eV": {"HSE06": 0.32, "r2SCAN": 0.07}, "run_times": ["r²SCAN relaxation of the crystal, in VASP (2 atoms): 135 s on 16 vCPUs (AMD EPYC).", "r²SCAN relaxations along the path, in VASP, 2 runs (2 atoms): 116 to 1,328 s each on 16 vCPUs (AMD EPYC).", "r²SCAN single point at the peak, and a trial of moments, in VASP (2 atoms): 305 s on 16 vCPUs (AMD EPYC).", "HSE06 single point at the peak, in VASP (2 atoms): 61 s on 32 vCPUs (AMD EPYC).", "r²SCAN single point at the peak, in VASP (2 atoms): 15 s on 16 vCPUs (AMD EPYC).", "r²SCAN phonons and stiffness of the unstrained crystal, in VASP (32 atoms): 1,098 s on 32 vCPUs (AMD EPYC).", "r²SCAN phonons and stiffness of the strained crystal, in VASP (32 atoms): 1,587 s on 32 vCPUs (AMD EPYC).", "PBEsol relaxation of the crystal, in VASP (2 atoms): 14 s on 16 vCPUs (Intel Xeon).", "PBEsol relaxations along the path, in VASP (2 atoms): 393 s on 16 vCPUs (AMD EPYC).", "RPBE relaxation of the crystal, in VASP (2 atoms): 14 s on 16 vCPUs (Intel Xeon).", "RPBE relaxations along the path, in VASP (2 atoms): 526 s on 16 vCPUs (AMD EPYC)."]}